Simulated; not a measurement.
{"material": "C2/m MnPS₃(001) on 6H SiC(0001)B", "family": "junctions of semiconductors and insulators", "design": {"substrate": "SiC 6H", "film": "MnPS3", "fit": 1}, "method": "One abrupt interface between two stoichiometric slabs in vacuum, at 0 K, with the film strained to the substrate. Indices are on the axes of each space group's standard setting. Each crystal was relaxed beforehand in r²SCAN+rVV10 in VASP. The learned potential PET-MAD ranked its faces and endings, and with D3 chose the arrangement, and but for magnetic metals and some other magnets set the film's thinning and inner displacements and each slab's far face, which DFT holds as they are. r²SCAN+rVV10 in our DFT code (PAW, 480 eV, dipole correction) relaxed up to 6 Å on each side of the interface, and the same atoms of each slab alone, for up to three pairs of endings. The values are those of the pair with the highest work of separation less the cost of its two cuts, which is the potential's less what the bare slabs gain in DFT. Band edges are those of the unstrained bulk crystals in HSE06, plus any spin–orbit shift from r²SCAN in VASP, lined up by the atoms' potentials in each slab's middle, and followed to the interface along any field there.", "check_against_measurements": {"summary": "The valence offsets were compared with published measurements on 103 pairs, whatever face was measured, and the conduction offsets on 40, many of them derived from measured gaps. They were 0.91 and 0.93 eV off (root mean square). Half of the valence offsets were within 0.38 eV, but 19 missed by over 1 eV, and the worst by 3.9 eV. Sorted afterwards, those with a face that is said to be made neutral by a partly filled plane, or with a warning of a field, did no better than predicting no change, and those with a gap of over 6 eV were about 1.2 eV off. The work and the dipole are unchecked. About a fifth of the library was added after this comparison: most of its magnets, ordered alloys and semimetals, every crystal of over 24 atoms, and those with Pr, Nd or a noble gas.", "properties": {"valence offset": {"bar": "missed, with a mean error in a change of 0.92 eV, against a bar of 0.35 and 1.76 for predicting no change", "least_change_taken_as_resolved": "0.95 eV"}, "conduction offset": {"bar": "missed, with a mean error in a change of 0.70 eV, against a bar of 0.35 and 1.42 for predicting no change", "least_change_taken_as_resolved": "0.95 eV"}}}, "warnings": ["HSE06 can miss a magnet's gap by over 1 eV. It makes those of iron(III)'s and chromium(III)'s oxides too wide, and those of manganese(II)'s compounds too narrow.", "Nothing tests how far the two crystals would react in time, or whether this interface could be grown. Other faces, endings or oxygen contents can give very different values."], "caution": "Some of these results are doubtful; see the notes after them.", "substrate": {"formula": "SiC", "space_group": "P6_3mc (6H)", "lattice_lengths_A": [3.074, 3.074, 15.086], "face": "(0001)B", "cells_in_the_ending": 4, "outer_planes_before_relaxing": "Si, C₄ at 1.9 Å, Si₄ at 2.5 Å", "on_the_relaxed_bare_face": "each element's outermost atom lies at a depth of 0.0 Å for Si and 0.9 Å for C", "hse06_gap_eV": 2.91, "r2scan_rvv10_gap_without_spin_orbit_coupling_eV": 2.36, "spin_orbit_coupling_included": false, "bare_ionisation_energy_eV": 5.86, "bare_electron_affinity_eV": 2.94}, "film": {"formula": "MnPS3", "space_group": "C2/m", "lattice_lengths_A": [6.027, 10.438, 6.794], "face": "(001)", "cells_in_the_ending": 1, "outer_planes_before_relaxing": "S₃, P at 0.5 Å, Mn₂ at 1.6 Å, P at 2.7 Å", "on_the_relaxed_bare_face": "each element's outermost atom lies at a depth of 0.0 Å for S, 0.5 Å for P and 1.6 Å for Mn", "space_group_note": "The group is that without the spins. The cell was relaxed in a magnetic order of lower symmetry.", "note": "The lattice lengths are the unstrained crystal's, and the bare levels the strained film's.", "hse06_gap_eV": 2.99, "r2scan_rvv10_gap_without_spin_orbit_coupling_eV": 1.91, "spin_orbit_coupling_included": false, "bare_ionisation_energy_eV": 6.77, "bare_electron_affinity_eV": 3.78}, "fit": "1 cell of MnPS₃(001) on 4 of SiC(0001)B, with [100] along [11-20], in 32.7 Å² and 102 atoms; the film is strained by +2.0% and +2.0% in the plane and −2.2% along its normal", "values": {"valence_offset_eV": -1.65, "conduction_offset_eV": -1.58, "work_of_separation_J_per_m2": 0.53, "shortest_distance_across_A": 2.37, "interface_dipole_eV": -0.73, "alignment": "staggered (type II), with the lower conduction edge in MnPS₃ and the higher valence edge in SiC"}, "standard_errors": {"valence_offset_eV": 0.14, "conduction_offset_eV": 0.14, "interface_dipole_eV": 0.14}, "definitions": {"valence_offset_eV": "The film's valence edge less the substrate's.", "conduction_offset_eV": "The film's conduction edge less the substrate's.", "work_of_separation_J_per_m2": "The energy to part the interface into two relaxed slabs, with the film still strained.", "shortest_distance_across_A": "The shortest distance between an atom of the substrate and one of the film.", "interface_dipole_eV": "How far joining raises the film's levels against the substrate's, from where a common vacuum level puts them.", "standard_errors": "Rough allowances for tied endings, a field in a slab, charge in r²SCAN's bands or a semimetal's gap on the k-mesh. They aren't statistical, and leave out the method's own error."}, "search": ["the learned potential PET-MAD, with D3's dispersion, relaxed 30 placings of 3 pairs of endings, and has a work of separation of 0.69 J/m² for this one", "SiC(0001)B is made neutral by a partly filled outer plane, and ends, before relaxing and in 4 cells of its face, in Si, C₄ at 1.9 Å, Si₄ at 2.5 Å", "MnPS₃ ends, before relaxing and in one cell of its face, in S₃, P at 0.5 Å, Mn₂ at 1.6 Å, P at 2.7 Å", "the potential has no spin, and was given Mg in place of Mn", "in the search, magnetic MnPS₃ kept its bulk's structure throughout"], "other_endings": ["in the same DFT with SiC ending in another arrangement of the same planes, which ranks 0.04 J/m² behind: valence offset −1.72 eV, conduction offset −1.64 eV, dipole −0.72 eV and work of separation 0.52 J/m², with a bare ionisation energy of 5.78 eV for SiC and S–Si nearest across (its joined cell's furthest atom, of Si, moved 2.02 Å; less sure, for a field in a slab, next to no gap in the joined cell, states deep in a bare slab's gap, a rearranged joined cell and a rearranged bare slab)", "in the same DFT with SiC ending in C₃, Si₄ at 0.6 Å, C₄ at 2.5 Å, which ranks 0.18 J/m² behind: valence offset −0.20 eV, conduction offset −0.12 eV, dipole −0.80 eV and work of separation 0.55 J/m², with a bare ionisation energy of 7.38 eV for SiC and S–C nearest across (its joined cell's furthest atom, of P, moved 0.22 Å; less sure, for a field in a slab, next to no gap in the joined cell and states deep in a bare slab's gap)"], "bonding": "shortest distance across 2.37 Å (S–Si, the film's atom first); contacts within 1.17 times their covalent radii and 0.7 Å of both atoms' shortest: S–Si 3.1 per nm² at 2.37 Å", "magnetism": ["bulk MnPS₃ is antiferromagnetic, with 4.4 µB on Mn, which came lowest from 10 collinear starts in VASP's r²SCAN before it was relaxed, though another nearly ties with it; longer and non-collinear orders weren't tried, and the real crystal's may differ", "in our DFT code's spheres, which differ from VASP's, its magnetic atoms nearest the interface have 4.3 µB on Mn, against 4.4 µB on Mn at the bare face; inside the slab they have 4.4 µB on Mn", "MnPS₃'s cells are counted as magnetic ones, and its slab's moments needn't cancel", "with spins started as in the bulk, the joined cell has 0.1 µB, and its parts 0.0"], "moments_of_the_structures_atoms_bohr_magnetons": [-0.0, -0.0, -0.0, 0.0, 0.03, 0.03, 0.02, -0.0, -0.0, -0.0, -0.0, 0.0, 0.0, 0.0, 0.0, -0.0, -0.0, -0.0, -0.0, 0.0, 0.0, 0.0, -0.0, -0.0, -0.0, -0.0, -0.0, -0.0, -0.0, -0.0, -0.0, -0.0, -0.0, -0.0, -0.0, -0.0, -0.0, -0.0, -0.0, -0.0, -0.0, -0.0, -0.0, -0.0, -0.0, -0.0, -0.0, -0.0, -0.0, -0.0, -0.0, -0.0, -0.0, -0.0, -0.0, 0.0, 0.0, 0.0, -0.0, -0.0, -0.0, 0.0, -0.0, 0.0, 0.0, 0.0, 0.0, -0.03, 0.0, -0.0, 0.0, -0.0, -0.0, 0.0, -0.0, 0.0, 4.35, -4.35, -0.0, 0.0, 0.0, -0.0, -0.0, 0.0, -0.0, -0.0, 4.35, -4.35, -0.0, 0.0, 0.0, -0.0, -0.0, 0.0, -0.0, 0.0, 4.3, -4.29, 0.0, 0.0, 0.0, -0.0], "structure": {"cell_A": [[6.149, 0.0, 0.0], [-3.074, 5.325, 0.0], [0.0, 0.0, 53.76]], "symbols": "Si Si Si C C C C Si Si Si Si C C C C Si Si Si Si C C C C Si Si Si Si C C C C Si Si Si Si C C C C Si Si Si Si C C C C Si Si Si Si C C C C Si Si Si Si C C C C Si Si Si Si C C C C Si S S S P Mn Mn P S S S S S S P Mn Mn P S S S S S S P Mn Mn P S S S", "substrate_atoms": 72, "positions_from_the_learned_potential_A": [[1.49, 4.41, 7.11], [-1.49, 4.41, 7.11], [0.0, 1.83, 7.11], [6.15, 0.0, 7.34], [-1.52, 2.67, 7.37], [-0.0, 5.31, 7.36], [1.52, 2.67, 7.36], [0.0, 0.0, 9.34], [4.59, 2.65, 9.23], [3.07, 0.03, 9.23], [1.56, 2.65, 9.23], [1.53, 4.44, 9.87], [3.07, 1.78, 9.89], [-1.53, 4.44, 9.87], [0.0, 1.78, 9.87], [1.54, 4.44, 11.77], [3.07, 1.77, 11.77], [-1.54, 4.44, 11.77], [-0.0, 1.77, 11.77], [4.61, 0.89, 12.4], [3.07, 3.55, 12.4], [1.54, 0.89, 12.4], [-0.0, 3.55, 12.4], [4.61, 0.89, 14.29], [3.07, 3.55, 14.29], [1.54, 0.89, 14.29], [-0.0, 3.55, 14.29], [0.0, 0.0, 14.91], [-1.54, 2.66, 14.91], [3.07, -0.0, 14.91], [1.54, 2.66, 14.91], [0.0, 0.0, 16.8], [-1.54, 2.66, 16.8], [3.07, -0.0, 16.8], [1.54, 2.66, 16.8], [4.61, 0.89, 17.43], [3.07, 3.55, 17.43], [1.54, 0.89, 17.43], [-0.0, 3.55, 17.43], [4.61, 0.89, 19.32], [3.07, 3.55, 19.32], [1.54, 0.89, 19.32], [-0.0, 3.55, 19.32], [1.54, 4.44, 19.94], [3.07, 1.77, 19.94], [-1.54, 4.44, 19.94], [-0.0, 1.77, 19.94], [1.54, 4.44, 21.83], [3.07, 1.77, 21.83], [-1.54, 4.44, 21.83], [-0.0, 1.77, 21.83], [0.0, 0.0, 22.45], [-1.54, 2.66, 22.45], [3.07, -0.0, 22.45], [1.54, 2.66, 22.45], [-3.06, 5.32, 24.36], [-1.54, 2.68, 24.36], [-0.01, 5.32, 24.36], [1.54, 2.66, 24.32], [1.54, 4.43, 24.92], [3.06, 1.78, 24.92], [-1.54, 4.44, 25.1], [0.01, 1.78, 24.92], [1.54, 4.52, 26.79], [3.15, 1.73, 26.79], [-1.54, 4.44, 27.17], [-0.07, 1.73, 26.79], [4.61, 0.88, 27.33], [2.97, 3.49, 27.52], [1.54, 1.01, 27.52], [0.1, 3.49, 27.52], [1.54, 2.66, 28.43], [2.64, 1.07, 46.65], [2.64, 4.53, 46.65], [-0.36, 2.8, 46.64], [1.64, 2.8, 46.14], [4.71, 1.02, 45.07], [-1.44, 4.58, 45.07], [1.64, 2.8, 43.99], [3.64, 2.8, 43.49], [0.64, 4.53, 43.49], [0.64, 1.07, 43.49], [4.66, 1.07, 40.29], [-1.48, 4.53, 40.29], [1.67, 2.8, 40.29], [3.67, 2.8, 39.79], [0.59, 1.02, 38.71], [0.59, 4.58, 38.71], [3.66, 2.8, 37.64], [-0.49, 2.8, 37.14], [2.67, 4.53, 37.13], [2.67, 1.07, 37.13], [0.54, 1.07, 33.94], [0.54, 4.53, 33.94], [3.7, 2.8, 33.93], [-0.45, 2.8, 33.43], [2.62, 1.02, 32.36], [2.62, 4.58, 32.36], [-0.46, 2.8, 31.29], [1.54, 2.8, 30.79], [-1.45, 4.53, 30.78], [4.69, 1.07, 30.78]], "relaxed_positions_A": [[1.49, 4.41, 7.11], [-1.49, 4.41, 7.11], [0.0, 1.83, 7.11], [6.15, 0.0, 7.34], [-1.52, 2.67, 7.37], [-0.0, 5.31, 7.36], [1.52, 2.67, 7.36], [0.0, 0.0, 9.34], [4.59, 2.65, 9.23], [3.07, 0.03, 9.23], [1.56, 2.65, 9.23], [1.53, 4.44, 9.87], [3.07, 1.78, 9.89], [-1.53, 4.44, 9.87], [0.0, 1.78, 9.87], [1.54, 4.44, 11.77], [3.07, 1.77, 11.77], [-1.54, 4.44, 11.77], [0.0, 1.77, 11.77], [4.61, 0.89, 12.4], [3.07, 3.55, 12.4], [1.54, 0.89, 12.4], [0.0, 3.55, 12.4], [4.61, 0.89, 14.29], [3.07, 3.55, 14.29], [1.54, 0.89, 14.29], [0.0, 3.55, 14.29], [0.0, 0.0, 14.91], [-1.54, 2.66, 14.91], [3.07, 0.0, 14.91], [1.54, 2.66, 14.91], [0.0, 0.0, 16.8], [-1.54, 2.66, 16.8], [3.07, 0.0, 16.8], [1.54, 2.66, 16.8], [4.61, 0.89, 17.43], [3.07, 3.55, 17.43], [1.54, 0.89, 17.43], [0.0, 3.55, 17.43], [4.61, 0.89, 19.32], [3.07, 3.55, 19.32], [1.54, 0.89, 19.32], [0.0, 3.55, 19.32], [1.54, 4.44, 19.94], [3.07, 1.77, 19.94], [-1.54, 4.44, 19.94], [0.0, 1.77, 19.94], [1.54, 4.44, 21.83], [3.07, 1.77, 21.83], [-1.54, 4.44, 21.83], [0.0, 1.77, 21.83], [0.0, 0.0, 22.45], [-1.54, 2.66, 22.45], [3.07, 0.0, 22.45], [1.54, 2.66, 22.45], [-3.06, 5.32, 24.36], [-1.54, 2.68, 24.36], [-0.01, 5.32, 24.36], [1.54, 2.66, 24.33], [1.54, 4.43, 24.93], [3.07, 1.78, 24.93], [-1.54, 4.44, 25.11], [0.01, 1.78, 24.93], [1.54, 4.52, 26.8], [3.15, 1.73, 26.8], [-1.54, 4.44, 27.15], [-0.07, 1.73, 26.8], [4.61, 0.88, 27.38], [2.98, 3.49, 27.54], [1.54, 1.0, 27.54], [0.1, 3.49, 27.54], [1.54, 2.66, 28.42], [2.65, 1.07, 46.67], [2.65, 4.53, 46.67], [-0.35, 2.8, 46.66], [1.65, 2.8, 46.16], [4.72, 1.02, 45.09], [-1.43, 4.58, 45.09], [1.64, 2.8, 44.02], [3.64, 2.8, 43.52], [0.65, 4.53, 43.51], [0.65, 1.07, 43.51], [4.67, 1.07, 40.32], [-1.48, 4.53, 40.32], [1.68, 2.8, 40.31], [3.68, 2.8, 39.81], [0.6, 1.02, 38.74], [0.6, 4.58, 38.74], [3.67, 2.8, 37.66], [-0.48, 2.8, 37.16], [2.67, 4.53, 37.15], [2.67, 1.07, 37.15], [0.56, 1.09, 33.93], [0.57, 4.51, 33.93], [3.72, 2.8, 33.92], [-0.44, 2.8, 33.43], [2.66, 0.98, 32.38], [2.66, 4.63, 32.37], [-0.55, 2.79, 31.24], [1.51, 2.79, 30.79], [-1.47, 4.53, 30.75], [4.67, 1.07, 30.73]], "largest_force_eV_per_A": 0.068}, "notes_on_the_results": {"warnings": ["The slab of SiC carries a field, by which its levels are put 0.92 eV higher at the interface than in its middle. The values are less sure for that.", "Alone, the slab of SiC has states deep in its gap, as a face that isn't fully reconstructed does. Its bare levels, the dipole and the work may therefore be far from a real surface's, and so may the line-up where the crystals hardly bond.", "The joined cell has next to no gap in r²SCAN, so the offsets depend on how the states there are filled.", "The joined cell has rearranged, moving an atom of Si in SiC by 2.0 Å, and another search could end elsewhere.", "Alone, the slab of SiC has rearranged, moving an atom of Si by 2.0 Å, much as in the joined cell. Its bare levels are that slab's, and the work is measured against it."]}, "run_times": ["structure search with the learned potential PET-MAD and D3 (102 atoms): 428 s on 16 vCPUs (AMD EPYC).", "r²SCAN+rVV10 potentials and edges of a bulk crystal in our DFT code, 2 runs (10 to 12 atoms): 10 to 22 s each on 16 vCPUs (AMD EPYC).", "HSE06 band edges of a bulk crystal in our DFT code, 2 runs (10 to 12 atoms): 13 to 52 s each on 16 vCPUs (AMD EPYC, Intel Xeon).", "r²SCAN+rVV10 relaxation of a slab in our DFT code, 7 runs (30 to 102 atoms): 55 to 1,494 s each on 16 vCPUs (AMD EPYC).", "r²SCAN+rVV10 single point of a slab in our DFT code, 7 runs (30 to 102 atoms): 17 to 278 s each on 16 vCPUs (AMD EPYC, Intel Xeon)."]}